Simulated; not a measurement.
{"reaction": "Mo(N(CH3)2)4 + SiHCl3 → Mo(N(CH3)2)3(SiCl3) + HN(CH3)2", "what": "Silylation in the gas: the SiCl3 of SiHCl3 takes the place of N(CH3)2 on Mo, and that leaves with its H.", "about": "One reaction of two uncharged molecules in the gas. The first is a precursor for atomic layer or chemical vapour deposition, a fragment of one or the product of its earlier exchanges, and the other a co-reactant, etchant, by-product or radical that it may meet. Such reactions run where doses overlap, and are only analogues of those on a surface. The reaction was listed by rule, so the same pair may react faster in another way, and its molecules may never have been made. Each is taken as a monomer, though some, such as BH3 and many of Al's, dimerise. Formulas show which atoms are joined, and no multiple bonds.", "method": {"program": "PySCF 2.15.1, in Gaussian basis sets with density fitting. Elements beyond Kr have scalar-relativistic core potentials, and lighter ones no relativity.", "search": "The learned potential OrbMol-v2 searched each molecule's shapes, conformers and spins. It sought the path from random guesses with the bonds half made, and by drawing the free molecules together, and followed each saddle down on both sides. Isomers of one complex are taken to interconvert freely.", "structures": "The lowest few forms of each molecule and the lowest path's saddles were relaxed in ωB97X-D3(BJ), in def2-TZVP with def2-SVP on C and H. So were that path's intermediates, and the reactants' complex and the deepest one where the potential binds them by over 34 kJ/mol, in one whole spin. That functional also gave the harmonic vibrations (by finite differences), the dipoles, the Mayer bond orders and the Hirshfeld charges, whose free atoms are spherical, spin-restricted Hartree–Fock ones. A structure that is marked as repeated is ωB97X-V's instead, as are its vibrations.", "energies": "Single points on those structures in def2-TZVPD, with no counterpoise correction. ωB97M-V is the main method, and each molecule has the spin that is lowest in it. Open shells are unrestricted, and so is a singlet saddle, pair's complex or molecule with a partly filled d shell, where ωB97X-D3(BJ) finds that lower. Those states were tested for stability only in that functional, from which the others start. The d⁰ molecules of Cr, Ru and Os were tested too, unless a doubt says otherwise, but are taken as open shells only where all four functionals prefer that by 8 kJ/mol or more, since exact exchange favours it. Other singlet molecules are restricted and untested. r²SCAN has no exact exchange, and usually puts barriers too low. Spin–orbit coupling is left out, but for the levels of free O, OH and halogen atoms, which are from separate first-order PBE0 runs in our DFT code.", "thermal_terms": "Ideal gases at 1 bar, of rigid rotors with unscaled harmonic vibrations, each in one conformer. The entropy of modes under about 100 cm⁻¹ is damped by Grimme's formula. All the methods share these terms.", "rates": "Transition-state theory from the free reactants over each saddle, with Eckart's tunnelling. That is in series with their meeting, as hard spheres 5 Å across, and with the products' parting, by detailed balance with such a meeting (or for a single product, with its falling apart at kT/h). They're forward rates, in the limit of high pressure, with any complex in a steady state. An error of 10 kJ/mol changes one eightfold at 300 °C. The shared entropies' error can be tenfold too, and isn't in the spread."}, "known_errors": ["Against measurements on small molecules, ωB97M-V missed three of our five marks. Its reaction enthalpies are off by 7 kJ/mol on average (8%) in 27 cases with no transition metal, which passed, and by 20 (24%) in 14 with one, which missed. Its 16 rates of abstraction are off threefold on average, which passed. Its 12 other rates are off twentyfold, and their changes between like cases by 106%, which missed. The worst are its only two of transition metals: Ti(NMe2)4 with NH3 is ten million times too slow, for no known reason, and Fe(CO)4 with H2, which changes spin, 20,000 times too fast. Its 20 activation energies are off by 7 kJ/mol (42%), which missed. In that order CCSD(T), which lacks that Ti case, is off by 6%, 16%, elevenfold, eightfold and 21%. Four more cases have no calculated rate. Nearly all the rates are of silanes and germanes, and none is of Mo, W, Ru, Rh or Ir, nor of an exchange between centres, a silylation, an addition to an oxo or a transfer of O.", "In 47 random cases with a rate, most of them small, a separate search from other random starts gave one over ten times higher in 1 (2%), by 300,000 times, and over ten times lower in 2.", "DFT refines only the potential's lowest saddle for a stage, unless that fails. "], "molecules": {"Mo(N(CH3)2)4": {"spin": "singlet", "reacting_bonds": ["Mo–N 1.93 Å, order 0.96"], "charges_e": ["Mo +0.64"], "dipole_D": 0.0, "symmetry_number": 4}, "SiHCl3": {"spin": "singlet", "reacting_bonds": ["H–Si 1.47 Å, order 0.94"], "dipole_D": 0.83, "symmetry_number": 3}, "Mo(N(CH3)2)3(SiCl3)": {"spin": "singlet", "other_spins_over_it_kJ_mol": {"triplet": {"ωB97M-V": 9.2, "PW6B95-D3(BJ)": 15.2, "PBE0-D3(BJ)": 6.8, "r²SCAN-D4": 5.7}}, "reacting_bonds": ["Mo–Si 2.43 Å, order 1.04"], "charges_e": ["Mo +0.52"], "dipole_D": 6.59, "symmetry_number": 1}, "HN(CH3)2": {"spin": "singlet", "reacting_bonds": ["H–N 1.01 Å, order 0.98"], "dipole_D": 1.07, "symmetry_number": 1}}, "reaction_enthalpy_at_298_K_kJ_mol": {"ωB97M-V": 10.7, "PW6B95-D3(BJ)": -1.7, "PBE0-D3(BJ)": -4.3, "r²SCAN-D4": 2.1, "range": "15.0 kJ/mol, of values near zero", "signs": "differ"}, "of_which_zero_point_kJ_mol": 8.7, "reaction_entropy_at_298_K_J_mol_K": 23.8, "ωB97M-V_reaction_free_energy_at_1_bar_kJ_mol": {"100 °C": 2.3, "200 °C": 0.8, "300 °C": -0.5, "400 °C": -1.7}, "paths": [{"whole_spin": "singlet", "tries": 272, "path": "The lowest found. A lower one may exist.", "stages": [{"saddle_between": "the reactants' complex and an intermediate that of the reacting bonds has only the old Mo–N and the new H–N, by descents on the potential, whose saddle is like this one", "imaginary_mode_cm-1": "1195i", "enthalpy_over_the_free_reactants_at_298_K_kJ_mol": {"ωB97M-V": 59.6, "PW6B95-D3(BJ)": 55.4, "PBE0-D3(BJ)": 37.3, "r²SCAN-D4": 44.1, "range": "22.3 kJ/mol, 45% of their mean size", "signs": "agree"}, "of_which_zero_point_kJ_mol": -3.7, "entropy_at_298_K_J_mol_K": -149.4, "parting": ["Mo–N 2.03 Å, order 0.66", "H–Si 1.85 Å, order 0.78"], "forming": ["Mo–Si 4.39 Å, order 0.02", "H–N 1.32 Å, order 0.28"], "charge_on_the_first_reactants_atoms_e": 0.36, "structure_Å": "Mo 0.00 0.00 0.00; C -0.04 -1.51 -2.57; H 1.04 -1.30 -2.47; H -0.35 -1.21 -3.59; H -0.19 -2.60 -2.48; N -0.78 -0.78 -1.56; C -2.21 -1.05 -1.60; H -2.67 -0.66 -2.53; H -2.43 -2.13 -1.54; H -2.72 -0.56 -0.75; C 1.93 1.48 -1.69; H 2.82 1.05 -2.19; H 2.11 2.56 -1.55; H 1.07 1.35 -2.37; N 1.67 0.81 -0.43; C 2.74 0.98 0.54; H 2.47 0.50 1.49; H 2.95 2.05 0.73; H 3.68 0.52 0.18; C -0.96 -1.88 2.01; H -0.77 -1.89 3.10; H -1.82 -1.22 1.83; H -1.25 -2.90 1.70; N 0.21 -1.41 1.28; C 1.32 -2.34 1.31; H 1.04 -3.34 0.93; H 2.15 -1.96 0.69; H 1.70 -2.47 2.34; C -1.52 2.57 -0.23; H -0.70 3.28 -0.43; H -2.38 3.13 0.17; H -1.83 2.10 -1.17; N -1.11 1.54 0.73; C -0.65 2.12 1.99; H 0.19 2.81 1.83; H -0.33 1.32 2.67; H -1.47 2.67 2.48; Cl -4.94 -1.00 1.16; Si -3.92 0.68 1.87; H -2.27 1.03 1.10; Cl -5.33 2.21 1.75; Cl -3.75 0.31 3.92"}, {"saddle_between": "an intermediate that of the reacting bonds has only the old Mo–N and the new H–N and the products' complex, by descents in DFT", "imaginary_mode_cm-1": "40i", "enthalpy_over_the_free_reactants_at_298_K_kJ_mol": {"ωB97M-V": 56.0, "PW6B95-D3(BJ)": 49.5, "PBE0-D3(BJ)": 60.3, "r²SCAN-D4": 76.8, "range": "27.3 kJ/mol, 45% of their mean size", "signs": "agree"}, "of_which_zero_point_kJ_mol": 18.7, "entropy_at_298_K_J_mol_K": -177.5, "parting": ["Mo–N 2.19 Å, order 0.48", "H–Si 3.17 Å, order 0.00"], "forming": ["Mo–Si 3.91 Å, order 0.10", "H–N 1.02 Å, order 0.90"], "charge_on_the_first_reactants_atoms_e": 0.53, "structure_Å": "Mo 0.00 0.00 0.00; C -2.50 -0.74 1.37; H -3.51 -0.48 1.00; H -2.14 0.10 1.98; H -2.58 -1.64 2.00; N -1.59 -0.98 0.26; C -2.06 -2.02 -0.64; H -3.02 -1.73 -1.11; H -1.32 -2.21 -1.43; H -2.24 -2.96 -0.09; C 2.24 -1.19 -1.65; H 2.23 -1.93 -2.47; H 3.22 -1.28 -1.13; H 2.21 -0.19 -2.11; N 1.13 -1.38 -0.75; C 1.23 -2.66 -0.06; H 0.38 -2.81 0.61; H 1.25 -3.50 -0.79; H 2.16 -2.72 0.54; C -1.40 0.88 -2.53; H -1.62 1.60 -3.34; H -2.33 0.64 -2.00; H -0.97 -0.03 -2.96; N -0.43 1.46 -1.57; C 0.72 2.05 -2.27; H 0.40 2.92 -2.87; H 1.16 1.30 -2.95; H 1.47 2.39 -1.55; C 0.72 0.18 2.94; H -0.22 -0.38 3.05; H 0.62 1.10 3.54; H 1.55 -0.43 3.34; N 0.95 0.51 1.55; C 2.22 1.15 1.28; H 2.26 2.16 1.72; H 3.07 0.54 1.65; H 2.36 1.28 0.19; Cl -2.30 4.98 2.29; Si -1.32 3.13 1.93; H -0.91 2.22 -1.08; Cl 0.20 3.89 0.52; Cl -2.70 2.40 0.33"}]}], "rates": {"°C": [100, 200, 300, 400], "log10_rate_constant_cm3_per_molecule_and_s": {"ωB97M-V": [-23.6, -21.8, -20.6, -19.8], "PW6B95-D3(BJ)": [-22.7, -21.1, -20.1, -19.3], "PBE0-D3(BJ)": [-24.2, -22.3, -21.0, -20.1], "r²SCAN-D4": [-26.5, -24.1, -22.5, -21.4], "range": [3.8, 3.0, 2.4, 2.1]}, "ωB97M-V_log10_chance_per_collision": [-14.0, -12.2, -11.1, -10.3], "ωB97M-V_limited_at_300_°C_by": "a saddle", "ωB97M-V_tunnelling_factor_at_the_highest_saddle": [2.8, 1.8, 1.5, 1.4]}, "run_times": ["search over shapes, conformers and spins, with the learned potential OrbMol-v2, 2 runs (32 to 37 atoms): 236 to 277 s each on 16 vCPUs (AMD EPYC).", "ωB97X-D3(BJ) relaxations and vibrations, and single points in four functionals, in PySCF (37 atoms): 9,004 s on 16 vCPUs (AMD EPYC).", "search over shapes, conformers and spins, with the learned potential OrbMol-v2, 2 runs (5 to 10 atoms): 15 to 25 s each on 4 vCPUs (AMD EPYC).", "ωB97X-D3(BJ) relaxations and vibrations, and single points in four functionals, in PySCF (5 atoms): 83 s on 8 vCPUs (Intel Xeon).", "ωB97X-D3(BJ) relaxations and vibrations, and single points in four functionals, in PySCF (32 atoms): 6,838 s on 32 vCPUs (AMD EPYC).", "ωB97X-D3(BJ) relaxations and vibrations, and single points in four functionals, in PySCF (10 atoms): 95 s on 4 vCPUs (AMD EPYC).", "search for a reaction's path, with the learned potential OrbMol-v2, 2 runs (42 atoms): 4,597 to 5,726 s each on 16 vCPUs (AMD EPYC).", "ωB97X-D3(BJ) saddle search and vibrations, and single points in four functionals, in PySCF (42 atoms): 10,099 s on 32 vCPUs (AMD EPYC).", "a saddle search in PySCF, with no result as it passed its time limit: 60,004 s on 32 vCPUs (Intel Xeon).", "ωB97X-D3(BJ) saddle search and vibrations, and single points in four functionals, in PySCF (42 atoms): 45,803 s on 60 vCPUs (AMD EPYC).", "ωB97X-D3(BJ) relaxation of a complex, its vibrations, and single points in four functionals, in PySCF, 2 runs (42 atoms): 22,024 to 27,415 s each on 32 vCPUs (AMD EPYC, Intel Xeon).", "ωB97X-V relaxation of a complex, its vibrations, and single points in four functionals, in PySCF, 2 runs (42 atoms): 24,057 to 27,653 s each on 32 vCPUs (AMD EPYC).", "ωB97X-D3(BJ) relaxation of a complex, in PySCF (42 atoms): 6,548 s on 32 vCPUs (Intel Xeon)."]}